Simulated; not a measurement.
{"formula": "NaPt2S3", "space_group": "P6_3mc", "property": "orbital make-up of the electronic states", "method": {"name": "r²SCAN, with Löwdin's projections of the states", "program": "our DFT code", "known_error": "In our tests on 61 crystals, our DFT code and VASP agreed within 0.05 eV on a centre and 1 point on a share nine times in ten, but another choice of orbitals often changes a share by 10 to 60% of itself, and typically moves a centre by 0.1 eV, or by 0.3 for an early metal's d and 0.7 for a metal's p."}, "notes": ["Our DFT code projects the states on free atoms' orbitals, made orthogonal by Löwdin's method, and our own script averages over energy, so counts and shares are approximate.", "A shell's centre is the mean energy of the middle 80% of its filled states, over all its element's atoms, and its marks are the means around their 10% and 90% points. Its count includes its share of the bonds, so a formally empty shell has one too.", "Energies are from the valence-band top, and states are counted down to −12 eV, or −17 for S 3p. A shell may have gaps between its marks, so its centre is a mean and needn't be a level. Weight in a distant band can pull a mark far out, and the centre too.", "The shares of the highest filled and the lowest empty state are means over any states that are degenerate with them. Those within 0.3 eV can differ, since a flatter band nearby can outweigh that state.", "The rest of the states lies in shells that aren't named, such as most elements' outer s, or in no orbital, as between the atoms. Most metals' empty p shells aren't projected on, so their neighbours' counts and shares take in part of that weight.", "These states are calculated without spin–orbit coupling, which would split Pt 5d.", "The remaining notes are on the crystal's structure and ground state.", "The gap in r²SCAN is typically 20 to 30% too narrow, by our tests."], "values": {"filled_shells": {"Pt 5d": {"electrons_per_atom": 8.6, "centre_eV": -2.75, "lower_mark_eV": -5.6, "upper_mark_eV": -0.6}, "S 3p": {"electrons_per_atom": 4.5, "centre_eV": -3.32, "lower_mark_eV": -6.0, "upper_mark_eV": -0.5}}, "shares_within_0.3_eV_of_the_valence_band_top_percent": {"S 3p": 54, "Pt 5d": 41, "the rest": 4}, "shares_within_0.3_eV_of_the_conduction_band_bottom_percent": {"S 3p": 51, "Pt 5d": 35, "the rest": 13}, "shares_of_the_highest_filled_state_percent": {"S 3p": 56, "Pt 5d": 41, "the rest": 3}, "shares_of_the_lowest_empty_state_percent": {"S 3p": 46, "Pt 5d": 38, "the rest": 16}}, "structure": {"cell": {"a": 7.085, "c": 11.348}, "sites": [["Na", "2a", 0, 0, 0], ["Na", "2b", "1/3", "2/3", 0.0917], ["Pt", "2b", "1/3", "2/3", 0.7908], ["Pt", "6c", 0.1658, 0.8342, 0.2987], ["S", "6c", 0.1599, 0.8401, 0.6925], ["S", "6c", 0.4992, 0.5008, 0.3993]], "relaxed_in": "r²SCAN", "starting_structure": "a guess, made by putting other elements into another crystal's structure, and relaxing or resizing it with learned potentials"}, "ground_state": {"method": "r²SCAN", "program": "our DFT code", "energy_above_hull_meV_per_atom": 0, "magnetic_order": "none"}, "run_times": {"this_property": ["Our DFT code, r²SCAN single point with density of states (24 atoms, 48 k-points, 405-point k-mesh for the density of states): 58 s on 16 vCPUs (Intel Xeon)."]}}